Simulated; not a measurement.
{"film": "amorphous In–Ga–Zn oxide (In:Ga:Zn = 1:4:1)", "defect": "one Cl in place of an O", "method": "Plane-wave PAW DFT in our DFT code, at the one k-point (¼, ¼, ¼) and at the film's own fixed lattice. r²SCAN found the structures, with the middle of a smooth cutoff at 330 eV in the searches and then at 540 eV. HSE06, DD-PBE0 and HISS are single points at those structures, at 510 eV. DD-PBE0 has 1/ε∞ = 0.294 of exact exchange, by the film's calculated ε∞, and HISS is a double range-separated hybrid. An even number of electrons was relaxed without spin, and then tested for a lower magnetic state in r²SCAN, but not in the hybrids. \"HSE06, relaxed\" is no single point, but has each structure converged again in HSE06. At each charge DFT relaxed starting structures about the site. Where a first round of those gave a form of the wanted sort, with an even number of electrons, a learned potential proposed more. The lowest form of that sort was taken, which needn't be the lowest in the cell. Where hops were searched, it then settled, step by step, into any lower minimum that it reaches with its charge kept, either over less than 0.2 eV or, if that minimum is no hop away, by a way no higher than its lowest hop. The film wasn't annealed about it. At +1 it's the ion Cl⁻ at the chosen O's site, or within 2.5 Å of it. At −1, r²SCAN searched for a form that traps two further electrons on metals, of which one lies within 4.2 Å of that site or of the ion. Where there is none, or the level (+1/−1) lies over the conduction edge, it's a shallow donor as far as this search shows, and any such trap is at most metastable. Its starts had the ion at or beside its site, so that form and level are for an ion that has had no time to diffuse away. Parting into a neutral vacancy and a distant ion is often lower, and is estimated apart, where both were calculated. That adds the vacancy's formation energy to that of the added ion that is its cell's lowest in r²SCAN, with no interaction or barrier. Charge 0 wasn't searched, since all three traps of one electron that we tested gave it to the band in a larger cell. A hop moves the defect by over 1.5 Å, or changes which anions are bonded to each other. It keeps its charge all the way, and in r²SCAN has a barrier back of at least 0.15 eV. Ways on which the charge leaves for a band weren't aimed at, and don't count. A move of under 2.5 Å counts only if the ion both loses a metal and gains one. Changing places with an O was hardly searched. A hop may only cross the void that it's in, and leaving that can take several times as much, so the lowest doesn't show how mobile it is. Its hops were aimed at places between the film's atoms. Most leave its own site vacant, though an O may move in. Those by way of a second vacancy, which may be far lower, weren't searched. A hop's barrier is r²SCAN's highest saddle over the start, with no zero-point energy or correction for images. Where it has several, those within 0.1 eV of that one were tested too, and some lower ones, as where its prefactor is large. Its rate adds the waiting time over any of them that lengthens the wait by a quarter or more in some method. An untested one may still be the slowest. A rate is along that one way, and counts no time in any minimum but the start. A hop's end may fall further. A single hop may be undone, so these aren't the activation energies of diffusion. Rates are from harmonic transition-state theory with quantum modes and no thermal expansion, times Skodje and Truhlar's tunnelling factor for a parabolic barrier. A prefactor is one saddle's rate divided by exp(−barrier/kT), so it includes the zero-point energy, which the barrier leaves out. Every method's rate has r²SCAN's prefactor, in which any other mode within 15 cm⁻¹ of zero counts as 15. A hop is a site's lowest of its sort in r²SCAN, even where the defect would sooner ionise. A site has no value where none of that sort was converged, and may have none where its search suggests a lower one, so those that have one needn't be typical. Nor has it one in a method in which the hop is shallow, with a filled level at its start or a counted saddle over the conduction edge or within 0.3 eV of it. Of a site's hops that end with the same sort of bonds among anions, only the lowest counts, and none does where a lower way was left unjoined. Two sites that lead to one form and hop count once. Each quantity is over the sites that have it in all the methods shown, if there are at least four, and a method that lacks over a fifth of its sites isn't shown. Any groups are by the metals about the defect's anion at the start.", "film's_making": "The film is modelled by 8 cubic, periodic and stoichiometric cells of 174 atoms, with no surface and no hydrogen of their own. A learned potential cooled each from a melt, at 10 K/ps from 1,900 to 700 K, at no pressure. r²SCAN relaxed the cells to zero pressure, though a cube keeps a shear stress of about 1 GPa, and aged them: it put a vacancy (neutral, and +2) or a proton at each O, or a hydride beside each metal atom, relaxed, undid that and relaxed again, and kept any form that was over 0.04 eV lower with no O–O or metal–metal bond. A wider search can still find lower ones. A sputtered or ALD film isn't made so, and its structure may differ.", "known_errors": {"hops": "At 14 sites of seven such defects in two compositions, r²SCAN's search was repeated with about twice the starts and paths. Two, of F and Cl in an O's place, found lower starts and hadn't ended. Of the others' 14 lowest barriers, eight stayed within 0.05 eV, and six fell, by 3 to 23%, so a lower hop is often missed. Converged again in cells four times as large, in r²SCAN at the lower cutoff, 13 barriers moved by 0.06 eV (root mean square; 4% of their mean), and one of them by about 20%. Another, which moves 26 atoms, didn't converge there. At the same structures, 94 r²SCAN barriers, none of them O₂'s, differed in VASP by 0.05 eV (root mean square; 4% of their mean), and the oxide ion's by 9%. Against the RPA at the same structures, 131 barriers of F, Cl, N₂ and the oxide ion differed by 8% in r²SCAN, 4% in HSE06, 5% in DD-PBE0 and 14% in HISS (root mean squares, over their mean of 1.3 eV). These defects' prefactors weren't tested, and nor was the harmonic approximation."}, "lab_check": {"hops": "We know of no measured barrier or rate that is surely this defect's, so these values are unchecked."}, "density_g/cm³": 5.53, "sites": "8 in 8 cells, each an O that was chosen at random, apart from its cell's others", "of_which_are_in_a_lower_form_of_their_cell,_to_which_the_defect_led,_and_needn't_be_typical": 1, "sites_at_which_a_hop_was_found,_by_charge": {"+1": 8}, "the barrier of the lowest hop found at charge +1 (Cl moves to another place), in eV": {"sites": 8, "mean": {"r²SCAN": 1.71, "HSE06": 1.74, "DD-PBE0": 1.76, "HISS": 1.84, "HSE06, relaxed": 1.74}, "standard_deviation": {"r²SCAN": 0.39, "HSE06": 0.41, "DD-PBE0": 0.43, "HISS": 0.49, "HSE06, relaxed": 0.41}, "least": {"r²SCAN": 1.12, "HSE06": 1.15, "DD-PBE0": 1.16, "HISS": 1.21, "HSE06, relaxed": 1.15}, "most": {"r²SCAN": 2.28, "HSE06": 2.33, "DD-PBE0": 2.36, "HISS": 2.46, "HSE06, relaxed": 2.35}}, "log10 of the rate per second of the lowest hop found at charge +1 (Cl moves to another place), at 100 °C": {"sites": 8, "mean": {"r²SCAN": -9.9, "HSE06": -10.3, "DD-PBE0": -10.6, "HISS": -11.8, "HSE06, relaxed": -10.3}, "standard_deviation": {"r²SCAN": 5.3, "HSE06": 5.5, "DD-PBE0": 5.6, "HISS": 6.2, "HSE06, relaxed": 5.5}}, "log10 of the rate per second of the lowest hop found at charge +1 (Cl moves to another place), at 250 °C": {"sites": 8, "mean": {"r²SCAN": -3.3, "HSE06": -3.6, "DD-PBE0": -3.8, "HISS": -4.6, "HSE06, relaxed": -3.6}, "standard_deviation": {"r²SCAN": 3.9, "HSE06": 4.0, "DD-PBE0": 4.1, "HISS": 4.4, "HSE06, relaxed": 4.0}}, "log10 of the rate per second of the lowest hop found at charge +1 (Cl moves to another place), at 400 °C": {"sites": 8, "mean": {"r²SCAN": 0.4, "HSE06": 0.1, "DD-PBE0": 0.0, "HISS": -0.6, "HSE06, relaxed": 0.2}, "standard_deviation": {"r²SCAN": 3.1, "HSE06": 3.1, "DD-PBE0": 3.2, "HISS": 3.5, "HSE06, relaxed": 3.2}}}